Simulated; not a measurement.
{"series": "Wet etching by OH⁻, with 3 further water molecules: Si(OH)–GeH₃, with SiH₃ or GeH₃ on the centre", "what_changes": "the number of GeH₃ groups on the centre", "about": "These values are gathered from the members' own records, and the series may have further members that aren't given here. A pair of members is compared in the methods that have both. The methods disagree on it if two put it in opposite orders, each by more than any stated margin, and it's otherwise too close to tell if one is within that margin. Signs are counted likewise. A percentage is null where the mean size is within the margin. Agreement between methods doesn't show that they're right.", "quantities": [{"quantity": "the free-energy barrier at 25 °C, in kJ/mol, as the largest rise from the separate reactants, their complex or an intermediate", "methods_and_checks": ["Each cluster is a free molecule, whose name gives the bond that breaks after a dash, or as atoms 1 and 2 of its SMILES, and one step's rate isn't a film's etch rate. The functionals' values are def2-TZVPD single points by PySCF 2.15.1, in SMD water unless another continuum is named, on B3LYP-D4's structures, which a learned potential proposed, and with B3LYP-D4's vibrations. Any CCSD(T) is Psi4 1.11's DLPNO, with MP2's correction to the basis limit and ωB97M-V's solvation. The separate reactants are the cluster alone, and the etchant with its waters, each at 1 mol/L but for water, which is pure. Every method's barrier is along the path whose top is the lowest found by ωB97M-V, though it may start from a minimum beside that path, and every method's highest free energy is on that same path, which needn't be the lowest by the other methods. These calculations missed their check against measurements. ωB97M-V's barriers are 13 kJ/mol (17%) off on average for molecules in water, and order 49 of 53 clearly different pairs rightly, but its differences are about as far off as the measured ones are large. Against films' etch rates it's 27 kJ/mol (30%) off for Si, Ge and their compounds, and 44 (54%) too low for metals' oxides. It orders only 24 of 35 clear pairs of films rightly, and wrongly makes nitride faster than silica in dilute HF, and Ge slower than Si in H₂O₂.", "Water's own path also runs in such a bath, so a barrier above water's doesn't mean that this etchant slows the step."], "members": [{"member": "Si(SiH₃)₂(OH)–GeH₃", "note": "Associative.", "ωB97M-V": 48.5, "PBE0-D3(BJ)": 56.1, "r²SCAN-D4": 52.1, "LC-ωPBE-D3(BJ)": 49.6, "ωB97M-V in C-PCM": 51.1}, {"member": "Si(GeH₃)(SiH₃)(OH)–GeH₃", "note": "Associative.", "ωB97M-V": 57.9, "PBE0-D3(BJ)": 65.5, "r²SCAN-D4": 60.9, "LC-ωPBE-D3(BJ)": 63.3, "ωB97M-V in C-PCM": 48.8}], "agreement": {"margin": 4.0, "all methods": {"on_each_member's_sign": {"agree": 2, "disagree": 0}, "on_each_pair's_order": {"agree": 0, "disagree": 0, "too_close_to_tell": 1}}, "PBE0-D3(BJ) against ωB97M-V": {"on_each_member's_sign": {"agree": 2, "disagree": 0}, "on_each_pair's_order": {"agree": 1, "disagree": 0}, "mean_difference": 7.6, "mean_absolute_difference_as_percent_of_the_mean_size": 14.3, "mean_absolute_difference_in_changes_between_members_as_percent_of_their_mean_size": 0.0}, "r²SCAN-D4 against ωB97M-V": {"on_each_member's_sign": {"agree": 2, "disagree": 0}, "on_each_pair's_order": {"agree": 1, "disagree": 0}, "mean_difference": 3.3, "mean_absolute_difference_as_percent_of_the_mean_size": 6.2, "mean_absolute_difference_in_changes_between_members_as_percent_of_their_mean_size": 6.4}, "LC-ωPBE-D3(BJ) against ωB97M-V": {"on_each_member's_sign": {"agree": 2, "disagree": 0}, "on_each_pair's_order": {"agree": 1, "disagree": 0}, "mean_difference": 3.25, "mean_absolute_difference_as_percent_of_the_mean_size": 6.1, "mean_absolute_difference_in_changes_between_members_as_percent_of_their_mean_size": 45.7}, "ωB97M-V in C-PCM against ωB97M-V": {"on_each_member's_sign": {"agree": 2, "disagree": 0}, "on_each_pair's_order": {"agree": 0, "disagree": 0, "too_close_to_tell": 1}, "mean_difference": -3.25, "mean_absolute_difference_as_percent_of_the_mean_size": 11.0, "mean_absolute_difference_in_changes_between_members_as_percent_of_their_mean_size": 124.5}}}, {"quantity": "the path's highest free energy above the separate reactants at 25 °C, in kJ/mol", "methods_and_checks": ["Each cluster is a free molecule, whose name gives the bond that breaks after a dash, or as atoms 1 and 2 of its SMILES, and one step's rate isn't a film's etch rate. The functionals' values are def2-TZVPD single points by PySCF 2.15.1, in SMD water unless another continuum is named, on B3LYP-D4's structures, which a learned potential proposed, and with B3LYP-D4's vibrations. Any CCSD(T) is Psi4 1.11's DLPNO, with MP2's correction to the basis limit and ωB97M-V's solvation. The separate reactants are the cluster alone, and the etchant with its waters, each at 1 mol/L but for water, which is pure. Every method's barrier is along the path whose top is the lowest found by ωB97M-V, though it may start from a minimum beside that path, and every method's highest free energy is on that same path, which needn't be the lowest by the other methods. These calculations missed their check against measurements. ωB97M-V's barriers are 13 kJ/mol (17%) off on average for molecules in water, and order 49 of 53 clearly different pairs rightly, but its differences are about as far off as the measured ones are large. Against films' etch rates it's 27 kJ/mol (30%) off for Si, Ge and their compounds, and 44 (54%) too low for metals' oxides. It orders only 24 of 35 clear pairs of films rightly, and wrongly makes nitride faster than silica in dilute HF, and Ge slower than Si in H₂O₂.", "Water's own path also runs in such a bath, so a barrier above water's doesn't mean that this etchant slows the step."], "members": [{"member": "Si(SiH₃)₂(OH)–GeH₃", "ωB97M-V": 31.5, "PBE0-D3(BJ)": 37.0, "r²SCAN-D4": 29.3, "LC-ωPBE-D3(BJ)": 36.6, "ωB97M-V in C-PCM": 30.9}, {"member": "Si(GeH₃)(SiH₃)(OH)–GeH₃", "ωB97M-V": 42.7, "PBE0-D3(BJ)": 48.1, "r²SCAN-D4": 40.5, "LC-ωPBE-D3(BJ)": 52.0, "ωB97M-V in C-PCM": 31.8}], "agreement": {"margin": 4.0, "all methods": {"on_each_member's_sign": {"agree": 2, "disagree": 0}, "on_each_pair's_order": {"agree": 0, "disagree": 0, "too_close_to_tell": 1}}, "PBE0-D3(BJ) against ωB97M-V": {"on_each_member's_sign": {"agree": 2, "disagree": 0}, "on_each_pair's_order": {"agree": 1, "disagree": 0}, "mean_difference": 5.45, "mean_absolute_difference_as_percent_of_the_mean_size": 14.7, "mean_absolute_difference_in_changes_between_members_as_percent_of_their_mean_size": 0.9}, "r²SCAN-D4 against ωB97M-V": {"on_each_member's_sign": {"agree": 2, "disagree": 0}, "on_each_pair's_order": {"agree": 1, "disagree": 0}, "mean_difference": -2.2, "mean_absolute_difference_as_percent_of_the_mean_size": 5.9, "mean_absolute_difference_in_changes_between_members_as_percent_of_their_mean_size": 0.0}, "LC-ωPBE-D3(BJ) against ωB97M-V": {"on_each_member's_sign": {"agree": 2, "disagree": 0}, "on_each_pair's_order": {"agree": 1, "disagree": 0}, "mean_difference": 7.2, "mean_absolute_difference_as_percent_of_the_mean_size": 19.4, "mean_absolute_difference_in_changes_between_members_as_percent_of_their_mean_size": 37.5}, "ωB97M-V in C-PCM against ωB97M-V": {"on_each_member's_sign": {"agree": 2, "disagree": 0}, "on_each_pair's_order": {"agree": 0, "disagree": 0, "too_close_to_tell": 1}, "mean_difference": -5.75, "mean_absolute_difference_as_percent_of_the_mean_size": 15.5, "mean_absolute_difference_in_changes_between_members_as_percent_of_their_mean_size": 92.0}}}]}